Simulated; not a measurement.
{"series": "Pairs of an interstitial H with a defect on a site of Si in 4H-SiC, at the charge -1", "what_changes": "the partner", "about": "These values are gathered from the members' own records, and the series may have further members that aren't given here. A pair of members is compared in the methods that have both. The methods disagree on it if two put it in opposite orders, each by more than any stated margin, and it's otherwise too close to tell if one is within that margin. Signs are counted likewise. A percentage is null where the mean size is within the margin. Agreement between methods doesn't show that they're right.", "quantities": [{"quantity": "the relaxation volume with the Fermi level tied to the valence band's edge, in Å³", "methods_and_checks": ["Plane-wave PAW DFT, from supercells' stresses, with each method on its own lattice. Against measurements, and as a share of their mean size, HSE06 missed the volumes of 12 dopants in Si, Ge, GaAs and diamond by 20% on average, the pressure shifts of 16 levels in Si, Ge, GaAs and InP by 19%, and the traceless dipoles of 6 defects in Si and diamond by 26%, with every clear sign right. Most of those levels' shifts are largely the band's own. No other host was checked, and so no oxide or nitride."], "members": [{"member": "B on a site of Si", "HSE06": -0.5, "DD-r²SCAN": -0.4, "r²SCAN": -0.5}, {"member": "Be on a site of Si", "HSE06": 2.8, "DD-r²SCAN": 2.9, "r²SCAN": 2.8}, {"member": "C on a site of Si", "HSE06": -1.2, "DD-r²SCAN": -0.9, "r²SCAN": -1.1}, {"member": "Mg on a site of Si", "HSE06": 10.1, "DD-r²SCAN": 10.1, "r²SCAN": 10.2}, {"member": "Ti on a site of Si", "HSE06": 7.8, "DD-r²SCAN": 7.9, "r²SCAN": 7.9}, {"member": "a vacancy of Si", "HSE06": 3.0, "DD-r²SCAN": 3.0, "r²SCAN": 3.0}], "agreement": {"margin": 0.7, "all methods": {"on_each_member's_sign": {"agree": 5, "disagree": 0, "too_close_to_tell": 1}, "on_each_pair's_order": {"agree": 13, "disagree": 0, "too_close_to_tell": 2}}, "DD-r²SCAN against HSE06": {"on_each_member's_sign": {"agree": 5, "disagree": 0, "too_close_to_tell": 1}, "on_each_pair's_order": {"agree": 13, "disagree": 0, "too_close_to_tell": 2}, "mean_difference": 0.1, "mean_absolute_difference_as_percent_of_the_mean_size": 2.4, "mean_absolute_difference_in_changes_between_members_as_percent_of_their_mean_size": 2.2}, "r²SCAN against HSE06": {"on_each_member's_sign": {"agree": 5, "disagree": 0, "too_close_to_tell": 1}, "on_each_pair's_order": {"agree": 13, "disagree": 0, "too_close_to_tell": 2}, "mean_difference": 0.05, "mean_absolute_difference_as_percent_of_the_mean_size": 1.2, "mean_absolute_difference_in_changes_between_members_as_percent_of_their_mean_size": 1.1}}}]}